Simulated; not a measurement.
{"reaction": "Pt(acac)2 + O → Pt(CH3C(O)CHC(CH2)O)(acac) + OH", "what": "Abstraction in the gas: O takes H from C.", "abbreviations": {"acac": "acetylacetonate, C5H7O2"}, "about": "One reaction of two uncharged molecules in the gas. The first is a precursor for atomic layer or chemical vapour deposition, a fragment of one or the product of its earlier exchanges, and the other a co-reactant, etchant, by-product or radical that it may meet. Such reactions run where doses overlap, and are only analogues of those on a surface. The reaction was listed by rule, so the same pair may react faster in another way, and its molecules may never have been made. Each is taken as a monomer, though some, such as BH3 and many of Al's, dimerise. Formulas show which atoms are joined, and no multiple bonds.", "method": {"program": "PySCF 2.15.1, in Gaussian basis sets with density fitting. Elements beyond Kr have scalar-relativistic core potentials, and lighter ones no relativity.", "search": "The learned potential OrbMol-v2 searched each molecule's shapes, conformers and spins. It sought the path from random guesses with the bonds half made, and by drawing the free molecules together, and followed each saddle down on both sides. Isomers of one complex are taken to interconvert freely.", "structures": "The lowest few forms of each molecule and the lowest path's saddles were relaxed in ωB97X-D3(BJ), in def2-TZVP with def2-SVP on C and H. So were that path's intermediates, and the reactants' complex and the deepest one where the potential binds them by over 34 kJ/mol, in one whole spin. That functional also gave the harmonic vibrations (by finite differences), the dipoles, the Mayer bond orders and the Hirshfeld charges, whose free atoms are spherical, spin-restricted Hartree–Fock ones.", "energies": "Single points on those structures in def2-TZVPD, with no counterpoise correction. ωB97M-V is the main method, and each molecule has the spin that is lowest in it. Open shells are unrestricted, and so is a singlet saddle, pair's complex or molecule with a partly filled d shell, where ωB97X-D3(BJ) finds that lower. Those states were tested for stability only in that functional, from which the others start. The d⁰ molecules of Cr, Ru and Os were tested too, unless a doubt says otherwise, but are taken as open shells only where all four functionals prefer that by 8 kJ/mol or more, since exact exchange favours it. Other singlet molecules are restricted and untested. r²SCAN has no exact exchange, and usually puts barriers too low. Spin–orbit coupling is left out, but for the levels of free O, OH and halogen atoms, which are from separate first-order PBE0 runs in our DFT code.", "thermal_terms": "Ideal gases at 1 bar, of rigid rotors with unscaled harmonic vibrations, each in one conformer. The entropy of modes under about 100 cm⁻¹ is damped by Grimme's formula. All the methods share these terms.", "rates": "Transition-state theory from the free reactants over each saddle, with Eckart's tunnelling. That is in series with their meeting, as hard spheres 5 Å across, and with the products' parting, by detailed balance with such a meeting (or for a single product, with its falling apart at kT/h). They're forward rates, in the limit of high pressure, with any complex in a steady state. An error of 10 kJ/mol changes one eightfold at 300 °C. The shared entropies' error can be tenfold too, and isn't in the spread."}, "known_errors": ["Against measurements on small molecules, ωB97M-V missed three of our five marks. Its reaction enthalpies are off by 7 kJ/mol on average (8%) in 27 cases with no transition metal, which passed, and by 20 (24%) in 14 with one, which missed. Its 16 rates of abstraction are off threefold on average, which passed. Its 12 other rates are off twentyfold, and their changes between like cases by 106%, which missed. The worst are its only two of transition metals: Ti(NMe2)4 with NH3 is ten million times too slow, for no known reason, and Fe(CO)4 with H2, which changes spin, 20,000 times too fast. Its 20 activation energies are off by 7 kJ/mol (42%), which missed. In that order CCSD(T), which lacks that Ti case, is off by 6%, 16%, elevenfold, eightfold and 21%. Four more cases have no calculated rate. Nearly all the rates are of silanes and germanes, and none is of Mo, W, Ru, Rh or Ir, nor of an exchange between centres, a silylation, an addition to an oxo or a transfer of O.", "In 47 random cases with a rate, most of them small, a separate search from other random starts gave one over ten times higher in 1 (2%), by 300,000 times, and over ten times lower in 2.", "DFT refines only the potential's lowest saddle for a stage, unless that fails. "], "molecules": {"Pt(acac)2": {"spin": "singlet", "reacting_bonds": ["C–H 1.10 Å, order 0.96"], "charges_e": ["Pt +0.34", "C -0.11"], "dipole_D": 0.0, "symmetry_number": 4}, "O": {"spin": "triplet", "dipole_D": 0.0, "symmetry_number": 1}, "Pt(CH3C(O)CHC(CH2)O)(acac)": {"spin": "doublet", "charges_e": ["Pt +0.34"], "dipole_D": 0.32, "symmetry_number": 1}, "OH": {"spin": "doublet", "reacting_bonds": ["O–H 0.98 Å, order 0.99"], "charges_e": ["O -0.17"], "dipole_D": 1.75, "symmetry_number": 1}}, "reaction_enthalpy_at_298_K_kJ_mol": {"ωB97M-V": -34.4, "PW6B95-D3(BJ)": -39.4, "PBE0-D3(BJ)": -44.6, "r²SCAN-D4": -66.3, "range": "31.9 kJ/mol, 69% of their mean size", "signs": "agree"}, "of_which_zero_point_kJ_mol": -13.0, "reaction_entropy_at_298_K_J_mol_K": 30.9, "ωB97M-V_reaction_free_energy_at_1_bar_kJ_mol": {"100 °C": -46.2, "200 °C": -49.9, "300 °C": -53.7, "400 °C": -57.6}, "paths": [{"whole_spin": "triplet", "tries": 208, "path": "The lowest found. A lower one may exist.", "stages": [{"saddle_between": "the reactants' complex and the products' complex, by descents in DFT", "imaginary_mode_cm-1": "1594i", "enthalpy_over_the_free_reactants_at_298_K_kJ_mol": {"ωB97M-V": 18.9, "PW6B95-D3(BJ)": 5.8, "PBE0-D3(BJ)": -3.0, "r²SCAN-D4": -28.5, "range": "47.4 kJ/mol, 337% of their mean size", "signs": "differ"}, "of_which_zero_point_kJ_mol": -15.8, "entropy_at_298_K_J_mol_K": -107.2, "parting": ["C–H 1.27 Å, order 0.58"], "forming": ["O–H 1.25 Å, order 0.46"], "charge_on_the_first_reactants_atoms_e": 0.13, "spin_on_them": 0.52, "structure_Å": "Pt 0.00 0.00 0.00; C 1.75 0.27 3.85; H 2.68 -0.11 4.30; H 1.59 1.35 3.97; H 0.85 -0.23 4.60; C 1.44 -0.24 2.49; O 0.62 0.48 1.83; C 2.04 -1.44 2.06; H 2.72 -1.92 2.77; C 1.83 -2.08 0.83; C 2.54 -3.38 0.53; H 3.14 -3.25 -0.39; H 3.20 -3.69 1.35; H 1.79 -4.16 0.34; O 1.08 -1.67 -0.11; C -2.56 3.36 -0.53; H -3.16 3.22 0.38; H -3.21 3.68 -1.35; H -1.82 4.14 -0.31; C -1.84 2.07 -0.83; O -1.08 1.67 0.11; C -2.04 1.43 -2.07; H -2.73 1.91 -2.76; C -1.44 0.23 -2.49; C -1.77 -0.33 -3.85; H -2.20 -1.34 -3.73; H -0.84 -0.43 -4.43; H -2.48 0.31 -4.40; O -0.62 -0.48 -1.83; O 0.00 -0.73 5.37"}], "lowest_complexes_found": [{"what": "the products' complex", "enthalpy_over_the_free_reactants_at_298_K_kJ_mol": {"ωB97M-V": -120.4, "PW6B95-D3(BJ)": -120.1, "PBE0-D3(BJ)": -128.7, "r²SCAN-D4": -172.0, "range": "51.9 kJ/mol, 38% of their mean size", "signs": "agree"}, "entropy_at_298_K_J_mol_K": -104.8, "parting": ["C–H 5.55 Å, order 0.00"], "forming": ["O–H 0.97 Å, order 0.95"], "other_bonds_between_the_two": ["Pt–O 1.94 Å, order 0.98"], "charge_on_the_first_reactants_atoms_e": 0.4, "spin_on_them": 1.93}]}], "rates": {"°C": [100, 200, 300, 400], "log10_rate_constant_cm3_per_molecule_and_s": {"ωB97M-V": [-14.0, -13.6, -13.2, -12.9], "PW6B95-D3(BJ)": [-12.4, -12.2, -12.1, -11.9], "PBE0-D3(BJ)": [-11.9, -11.8, -11.7, -11.6], "r²SCAN-D4": [-9.3, -9.3, -9.5, -9.6], "range": [4.7, 4.3, 3.7, 3.3]}, "ωB97M-V_log10_chance_per_collision": [-4.8, -4.4, -4.0, -3.8], "ωB97M-V_limited_at_300_°C_by": "a saddle", "ωB97M-V_tunnelling_factor_at_the_highest_saddle": [4.7, 2.7, 2.0, 1.7]}, "run_times": ["search over shapes, conformers and spins, with the learned potential OrbMol-v2, 2 runs (28 to 29 atoms): 145 to 207 s each on 16 vCPUs (AMD EPYC).", "ωB97X-D3(BJ) relaxations and vibrations, and single points in four functionals, in PySCF, 2 runs (28 to 29 atoms): 3,255 to 6,389 s each on 16 vCPUs (AMD EPYC).", "ωB97X-D3(BJ) relaxations and vibrations, and single points in four functionals, in PySCF, 2 runs (1 to 2 atoms): 5 to 7 s each on 4 vCPUs (AMD EPYC).", "search over shapes, conformers and spins, with the learned potential OrbMol-v2 (2 atoms): 9 s on 4 vCPUs (Intel Xeon).", "search for a reaction's path, with the learned potential OrbMol-v2, 2 runs (30 atoms): 800 to 1,781 s each on 16 vCPUs (AMD EPYC, Intel Xeon).", "ωB97X-D3(BJ) saddle search and vibrations, and single points in four functionals, in PySCF (30 atoms): 29,413 s on 16 vCPUs (AMD EPYC).", "ωB97X-D3(BJ) relaxation of a complex, its vibrations, and single points in four functionals, in PySCF, 2 runs (30 atoms): 10,576 to 23,236 s each on 16 vCPUs (AMD EPYC, Intel Xeon)."]}